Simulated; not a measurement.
{"series": "Adsorption of the compounds MF3 on TiN(111), with a full layer of O in the places of the next N, and H on one O in three", "what_changes": "the central atom M", "about": "These values are gathered from the members' own records, and the series may have further members that aren't given here. A pair of members is compared in the methods that have both. The methods disagree on it if two put it in opposite orders, each by more than any stated margin, and it's otherwise too close to tell if one is within that margin. Signs are counted likewise. A percentage is null where the mean size is within the margin. Agreement between methods doesn't show that they're right.", "quantities": [{"quantity": "adsorption energy, in eV", "methods_and_checks": ["Plane-wave PAW DFT, with one adsorbate in a periodic slab's cell. A learned potential proposed the poses, r²SCAN+rVV10 relaxed the best, and the other functionals took its lowest structure, which they relaxed again on metals and left as it was elsewhere, so another form may be lower in them. Each value is for the lowest structure found in which the adsorbate stays whole, counted from the clean slab and the free adsorbate, and is negative for binding. A member that reacted in every start, or in effect in its lowest structure, is missing. Reactions weren't searched for and no barrier was calculated, so a member with no remark on a lower product may be only metastable too. Members can also differ in their cell, as each one's coverage shows, and unlike surfaces in their slab's thickness and in how fully they're ended."], "members": [{"member": "BF3", "note": "1.1 per nm²; B bonded to the surface's O at 1.52 Å, hydrogen-bonded; its class is unchecked against measurements", "r²SCAN+rVV10": -1.49, "rev-vdW-DF2": -1.28, "vdW-DF2": -1.02}, {"member": "NF3", "note": "1.1 per nm²; no bond to the surface; the search also met a lower product of a reaction, at -3.47 eV in r²SCAN+rVV10; its class is unchecked against measurements", "r²SCAN+rVV10": -0.26, "rev-vdW-DF2": -0.2, "vdW-DF2": -0.23}], "agreement": {"margin": 0.05, "all methods": {"on_each_member's_sign": {"agree": 2, "disagree": 0}, "on_each_pair's_order": {"agree": 1, "disagree": 0}}, "rev-vdW-DF2 against r²SCAN+rVV10": {"on_each_member's_sign": {"agree": 2, "disagree": 0}, "on_each_pair's_order": {"agree": 1, "disagree": 0}, "mean_difference": 0.135, "mean_absolute_difference_as_percent_of_the_mean_size": 15.4, "mean_absolute_difference_in_changes_between_members_as_percent_of_their_mean_size": 12.2}, "vdW-DF2 against r²SCAN+rVV10": {"on_each_member's_sign": {"agree": 2, "disagree": 0}, "on_each_pair's_order": {"agree": 1, "disagree": 0}, "mean_difference": 0.25, "mean_absolute_difference_as_percent_of_the_mean_size": 28.6, "mean_absolute_difference_in_changes_between_members_as_percent_of_their_mean_size": 35.8}}}]}